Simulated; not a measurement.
{"property": "local vibrational modes of a defect", "host": "4H-SiC", "formula": "SiC", "defect": "P on a site of C paired with an interstitial N", "symbol": "P_C–N_i", "charge": "0", "space_group_of_the_host": "P6_3mc", "series": ["Local modes of an interstitial N paired with another defect, in 4H-SiC", "Local modes of P_C–N_i in 4H-SiC, by charge", "Local modes of P_C–N_i(0) across hosts"], "method": "Every value is calculated by DFT, and not measured, in the plane-wave PAW program VASP 6.6.1, and is in the meta-GGA r²SCAN unless it's under another method's name. The cell has 96 sites, on the lattice of r²SCAN in our DFT code, with one mean-value k-point, a cutoff of 500 eV and the PAW files C_GW_new, N_GW_new, P_GW and Si. Each run began with a rough one in PBEsol. The form and spin that it starts from were the lowest at this charge in HSE06, in a search of many sites, shapes and spins in our DFT code, on an earlier build, and in further relaxations that bettered it, in which this charge is stable for some Fermi levels. That leaves out states whose carrier spreads into the host's bands. Such a search misses a lower form in about 4% of cases. r²SCAN relaxed that start, and moved the light atom (N#1) by ±0.02 Å along three axes. The other force constants began as the perfect supercell's in r²SCAN, with guessed springs for new bonds. Those that a local mode needs were then calculated, by further moves along it, until at least 95% of it lay along calculated moves. That analysis is by our own code. To compare methods, the screened hybrid HSE06 and the GGAs PBEsol and RPBE were each set to relax the defect in that cell, and to move it there along the highest of those modes, up to three (only the highest of a degenerate set), allowing for a small change in their shape. All keep that one lattice. Each method's own would change its values. There is no dispersion term, spin–orbit coupling, temperature or zero-point expansion of the lattice.", "lab_check": "For modes of heavier atoms, r²SCAN passed a check against 45 measured lines in semiconductors, with none in an oxide. It found no mode for one. Its harmonic values of the rest were 2.0% off on average and 9% at worst, and its changes between defects in one host were 8% off, with the right sign in 269 of the 270 that were over 3%. HSE06 was about 2% off, and PBEsol and RPBE 3 to 4% too low. Over both H and heavier atoms, 45 isotope shifts were 4.6% off. Most of the measured lines were read in abstracts, reviews and tables, and no mode in a gap of the host's bands was among them.", "known_error": "In 95 defects in oxides, nitrides and other crystals with wide gaps, a cell of about twice this size changed local modes by 0.5% on average and 2.6% at most, but for one that relaxed otherwise. A 2×2×2 k-mesh changed those of about 120 defects by 0.2% on average and 3% at most. Harder PAW files at 950 eV changed 115 defects' modes by 0.5% on average and 7% at most. Moving every atom changed three defects' by at most 0.2%. A mode near a band's edge can count as local in one cell and not in another, and one can be missed if it's weakly localised, above all in a gap, or if it lies mostly on a displaced neighbour. Under 1,000 cm⁻¹ HSE06's values, which come from its forces, are now and then rough. ", "definitions": "A local mode here lies outside the perfect crystal's phonon bands (over 1% above their top, or in a gap and 2.5% clear of them), and has at least 30% of its kinetic energy on the light atoms and their neighbours. The defect's other atoms may have modes of their own, which are given apart, and only where they were calculated and lie over 2% above the bands. The point group is that of the atoms within about 3 Å of the defect, to 0.05 Å. Modes that it makes degenerate are given as one, at their mean, since the cell's shape and its k-points can split them, and can lower the point group too. Wavenumbers are harmonic unless they're called anharmonic, and are for each element's commonest isotope. Whether a mode shows in infrared absorption or Raman scattering isn't calculated. A light atom's force constants and own wavenumbers are with every other atom held, along its three principal axes, and aren't lines of a spectrum. Its quartiles are those of the wavenumbers among which its kinetic energy along that axis is shared once all atoms move. Inside the host's bands these are rough, since they rest mostly on the perfect crystal's force constants, and are no sharp lines. A small v is a vacancy.", "notes": ["The two parts aren't bonded to each other, but lie on opposite sides of one Si."], "structure_in_r²SCAN": {"shape": "One P lies on a 4-fold site of C, with 4 Si at 2.15 to 2.29 Å. One N lies between the sites, with 1 C at 1.42 Å and 2 Si at 1.63 to 1.77 Å. Those two atoms are 4.05 Å apart. Of the host's other atoms, these have drawn apart: Si–C from 1.89 to 2.81 Å.", "point_group": "Cs", "atoms_Å": {"N#1": "0.000 0.000 0.000", "C#2": "0.891 0.488 -0.985", "Si#3": "-1.407 -0.827 -0.059", "Si#4": "0.376 0.198 1.723", "P#5": "0.480 0.258 4.013", "C#6": "-1.285 -0.764 1.810"}, "largest_force_left_eV/Å": 0.009}, "electrons_in_r²SCAN": {"net_spin_μB": 0, "least_gap_within_one_spin_at_the_k_point_eV": 2.59, "energies_of_other_net_spins_above_it_unrelaxed_eV": {"2 μB": 2.69}}, "top_of_the_host's_phonon_bands_in_r²SCAN": "956 cm⁻¹, from the force constants of a perfect cell of 160 sites. Those lack the long-range field of the longest longitudinal optical waves, which may lie higher, or in a gap. Without that field a gap among the optical bands can also close, and a mode in it then isn't listed.", "local_modes": [{"r²SCAN_wavenumber_cm⁻¹": 1377, "degeneracy": 1, "lies": "44% above the host's phonon bands", "shares_of_its_kinetic_energy": {"N#1": 0.66, "C#2": 0.28, "Si#3": 0.05}, "moves_for_a_longest_of_1": {"N#1": "-0.79 -0.45 0.42", "C#2": "0.41 0.21 -0.53", "Si#3": "0.17 0.10 0.02", "C#6": "0.07 0.04 -0.11"}, "changes_of_bonds_with_those_moves": {"N#1–C#2": 1.65, "N#1–Si#3": -1.08, "N#1–Si#4": -0.2}, "direction_of_N#1's_move": "65° from the c axis", "isotopes_in_r²SCAN": [{"change": "¹⁵N in place of ¹⁴N at N#1", "wavenumber_cm⁻¹": 1346, "shift_cm⁻¹": -30.0}, {"change": "¹³C in place of ¹²C at C#2", "wavenumber_cm⁻¹": 1362, "shift_cm⁻¹": -14.4}], "by_method_cm⁻¹": {"r²SCAN": 1377, "HSE06": 1409, "PBEsol": 1365, "RPBE": 1355}, "methods'_range_as_%_of_their_mean": 3.9}, {"r²SCAN_wavenumber_cm⁻¹": 1011, "degeneracy": 1, "lies": "6% above the host's phonon bands, but so near them that the longest longitudinal optical waves, which the cell lacks, may reach it", "shares_of_its_kinetic_energy": {"N#1": 0.41, "C#2": 0.32, "Si#3": 0.12}, "moves_for_a_longest_of_1": {"N#1": "0.61 0.36 0.71", "C#2": "0.11 0.07 -0.94", "Si#3": "-0.33 -0.19 -0.05", "Si#4": "-0.05 -0.03 -0.09", "C#6": "0.03 0.02 0.05"}, "changes_of_bonds_with_those_moves": {"N#1–C#2": 0.74, "N#1–Si#3": 1.11, "N#1–Si#4": -0.96}, "direction_of_N#1's_move": "45° from the c axis", "isotopes_in_r²SCAN": [{"change": "¹⁵N in place of ¹⁴N at N#1", "wavenumber_cm⁻¹": 998, "shift_cm⁻¹": -13.3}, {"change": "¹³C in place of ¹²C at C#2", "wavenumber_cm⁻¹": 999, "shift_cm⁻¹": -11.8}], "by_method_cm⁻¹": {"r²SCAN": 1011, "HSE06": 1020, "PBEsol": 987, "RPBE": 988}, "methods'_range_as_%_of_their_mean": 3.4}, {"r²SCAN_wavenumber_cm⁻¹": 701, "degeneracy": 1, "lies": "in the gap between the host's phonon bands, from 627 to 740 cm⁻¹", "motion": "It's mostly a motion of other atoms, with under a tenth of its kinetic energy on N#1.", "shares_of_its_kinetic_energy": {"C#6": 0.3, "Si#3": 0.15, "C#2": 0.15, "Si#4": 0.1, "N#1": 0.08}, "moves_for_a_longest_of_1": {"N#1": "0.06 0.04 -0.47", "C#2": "0.58 0.35 -0.20", "Si#3": "-0.27 -0.15 0.36", "Si#4": "0.17 0.10 0.33", "P#5": "0.04 0.02 -0.01", "C#6": "-0.60 -0.35 -0.72"}, "changes_of_bonds_with_those_moves": {"N#1–C#2": 0.25, "N#1–Si#3": 0.35, "N#1–Si#4": 0.81}, "isotopes_in_r²SCAN": [{"change": "¹⁵N in place of ¹⁴N at N#1", "wavenumber_cm⁻¹": 699, "shift_cm⁻¹": -1.8}], "by_method_cm⁻¹": {"r²SCAN": 701, "HSE06": 709, "PBEsol": 688, "RPBE": 691}, "methods'_range_as_%_of_their_mean": 2.9}, {"r²SCAN_wavenumber_cm⁻¹": 682, "degeneracy": 1, "lies": "in the gap between the host's phonon bands, from 627 to 740 cm⁻¹", "motion": "It's mostly a motion of other atoms, with under a tenth of its kinetic energy on N#1.", "shares_of_its_kinetic_energy": {"C#6": 0.35, "Si#4": 0.11, "N#1": 0.1, "C#2": 0.07, "Si#3": 0.07}, "moves_for_a_longest_of_1": {"N#1": "-0.06 -0.03 -0.48", "C#2": "0.36 0.21 -0.16", "Si#3": "-0.20 -0.12 -0.16", "Si#4": "-0.10 -0.04 0.35", "P#5": "-0.05 -0.03 -0.10", "C#6": "0.72 0.41 0.57"}, "changes_of_bonds_with_those_moves": {"N#1–C#2": 0.12, "N#1–Si#3": 0.15, "N#1–Si#4": 0.79}, "isotopes_in_r²SCAN": [{"change": "¹⁵N in place of ¹⁴N at N#1", "wavenumber_cm⁻¹": 680, "shift_cm⁻¹": -2.6}, {"change": "¹³C in place of ¹²C at C#6", "wavenumber_cm⁻¹": 670, "shift_cm⁻¹": -12.7}]}], "light_atoms_in_r²SCAN": [{"atom": "N#1", "neighbours_Å": {"C#2": 1.415, "Si#3": 1.633, "Si#4": 1.774}, "principal_axes": [{"axis": "-0.82 -0.47 0.33", "force_constant_eV/Å²": 70.6, "own_wavenumber_cm⁻¹": 1171, "quartiles_cm⁻¹": [700, 1380, 1380]}, {"axis": "0.28 0.17 0.95", "force_constant_eV/Å²": 34.3, "own_wavenumber_cm⁻¹": 816, "quartiles_cm⁻¹": [680, 810, 1010]}, {"axis": "-0.50 0.87 -0.01", "force_constant_eV/Å²": 3.76, "own_wavenumber_cm⁻¹": 270, "quartiles_cm⁻¹": [170, 170, 240]}]}], "bonds_by_method_Å": {"N#1–C#2": {"r²SCAN": 1.415, "HSE06": 1.409, "PBEsol": 1.409, "RPBE": 1.418}}, "host_crystal": {"primitive_cell_Å": ["3.0779 0.0000 0.0000", "-1.5390 2.6655 0.0000", "0.0000 0.0000 10.0772"], "supercell_matrices": {"96 sites": [[4, 2, 0], [-2, 2, 0], [1, 2, 1]]}}, "run_times": ["r²SCAN relaxation, force constants and local modes, in VASP, in the small cell (97 atoms): 1,923 s on 16 vCPUs (Intel Xeon).", "HSE06 relaxation and displacements, in VASP, in the small cell (97 atoms): 931 s on 32 vCPUs (Intel Xeon).", "PBEsol relaxation and displacements, in VASP, in the small cell (97 atoms): 185 s on 16 vCPUs (Intel Xeon).", "RPBE relaxation and displacements, in VASP, in the small cell (97 atoms): 286 s on 16 vCPUs (Intel Xeon).", "r²SCAN single point at another spin, in VASP, in the small cell (97 atoms): 98 s on 16 vCPUs (AMD EPYC)."]}